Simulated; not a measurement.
{"formula": "K3Rh2O6", "space_group": "R-3", "property": "orbital make-up of the electronic states", "method": {"name": "r²SCAN, with Löwdin's projections of the states", "program": "our DFT code", "known_error": "In our tests on 61 crystals, our DFT code and VASP agreed within 0.05 eV on a centre and 1 point on a share nine times in ten, but another choice of orbitals often changes a share by 10 to 60% of itself, and typically moves a centre by 0.1 eV, or by 0.3 for an early metal's d and 0.7 for a metal's p."}, "notes": ["Our DFT code projects the states on free atoms' orbitals, made orthogonal by Löwdin's method, and our own script averages over energy, so counts and shares are approximate.", "A shell's centre is the mean energy of the middle 80% of its filled states, over all its element's atoms, and its marks are the means around their 10% and 90% points. Its count includes its share of the bonds, so a formally empty shell has one too.", "What a shell has below the lowest energy that is counted, as in the 2s bands of N, O and F, is left out, so its count can be short.", "Energies are from the Fermi level, and states are counted down to −12 eV, or −17 for K 3p. A shell may have gaps between its marks, so its centre is a mean and needn't be a level. Weight in a distant band can pull a mark far out, and the centre too.", "Densities of states are of both spins, and are converged to about 5%, except beside narrow peaks and in dips. Those at the Fermi level are averaged over about 0.1 eV, so beside a steep edge they take in its tail.", "The empty d shell of K isn't projected on, though those of Ca, Sr and Ba are. So the other atoms' figures take in part of that weight, and can read up to about a fifth higher than they would beside one of those three.", "The rest of the states lies in shells that aren't named, such as most elements' outer s, or in no orbital, as between the atoms. Most metals' empty p shells aren't projected on, so their neighbours' counts and shares take in part of that weight.", "The remaining notes are on the crystal's structure and ground state.", "Without a U, r²SCAN can turn an insulating oxide or halide with moments into a metal.", "r²SCAN can give a metal moments that are too large, or that the real one lacks, and can choose the wrong order."], "caution": "The crystal's structure or ground state is in some doubt; see the notes after the results.", "values": {"filled_shells": {"K 3p": {"electrons_per_atom": 5.9, "centre_eV": -12.81, "lower_mark_eV": -13.0, "upper_mark_eV": -12.7}, "Rh 4d": {"electrons_per_atom": 6.8, "centre_eV": -3.85, "lower_mark_eV": -6.2, "upper_mark_eV": -0.6}, "O 2p": {"electrons_per_atom": 4.9, "centre_eV": -3.08, "lower_mark_eV": -5.7, "upper_mark_eV": -1.0}}, "states_at_the_fermi_level_per_eV_per_atom": 0.11, "mean_states_per_eV_per_atom_in_ranges_from_the_fermi_level": {"−1.5 to 0 eV": 0.54, "−0.3 to 0 eV": 0.26, "0 to 0.3 eV": 0.15, "0 to 1.5 eV": 0.18}, "shares_at_the_fermi_level_percent": {"Rh 4d": 51, "O 2p": 45, "the rest": 4}, "states_at_the_fermi_level_per_eV_per_atom_of_its_element": {"Rh 4d": 0.29, "O 2p": 0.087}}, "structure": {"cell": {"a": 10.804, "c": 10.453}, "sites": [["K", "18f", 0.0263, 0.398, 0.3397], ["Rh", "3a", 0, 0, 0], ["Rh", "3b", 0, 0, 0.5], ["Rh", "6c", 0, 0, 0.2495], ["O", "18f", 0.0215, 0.148, 0.3757], ["O", "18f", 0.0305, 0.1512, 0.8754]], "relaxed_in": "r²SCAN", "starting_structure": "a guess, made by putting other elements into another crystal's structure, and relaxing or resizing it with learned potentials"}, "ground_state": {"method": "r²SCAN", "program": "our DFT code", "energy_above_hull_meV_per_atom": 0, "magnetic_order": "ferromagnetic", "kind_of_order_is_decided_in_this_method": false}, "notes_on_the_results": {"notes": ["Within 1.5 eV of the Fermi level the density of states, per eV and atom and averaged over about 0.1 eV, is highest (0.87) at −0.60 eV. It stays above half of that from −2.68 to −0.23 eV, which reaches beyond those 1.5 eV. Within 1.5 eV of the Fermi level it is lowest (0.000) at the upper end of that range.", "The remaining notes are on the crystal's structure and ground state.", "The magnetic order is undecided, since an order that lay near or below parallel spins in rougher runs has no final run on this structure.", "A distortion to a lower symmetry shifts atoms by up to 0.03 Å, which is averaged out in the structure that is given.", "The ground state leaves out spin–orbit coupling, which is strong on Rh, and can change or remove the moments, and with them the order and any gap."]}, "run_times": {"this_property": ["Our DFT code, r²SCAN single point with density of states (22 atoms, 5×5×5 k-mesh, 10×10×10 k-mesh for the density of states, spin-polarised): 4.8 min on 16 vCPUs (Intel Xeon)."]}}